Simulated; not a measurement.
{"material": "P-3m1 CaCd₂Sb₂(0001) on P-1 Te₃SeO₈(001)", "family": "junctions of semiconductors and insulators", "design": {"substrate": "Te3SeO8", "film": "CaCd2Sb2", "fit": 1}, "method": "One abrupt interface between two stoichiometric slabs in vacuum, at 0 K, with the film strained to the substrate. Each crystal was relaxed beforehand in r²SCAN+rVV10 in VASP. The learned potential PET-MAD ranked its faces and endings, and with D3 chose the arrangement, and but for a ferromagnet set the film's thinning and inner displacements and each slab's far face, which DFT holds as they are. r²SCAN+rVV10 in our DFT code (PAW, 480 eV, dipole correction) relaxed up to 6 Å on each side of the interface, and the same atoms of each slab alone, for up to three pairs of endings. The values are those of the pair with the highest work of separation less what its two cuts cost in the potential. Band edges are those of the unstrained bulk crystals in HSE06, plus any spin–orbit shift from r²SCAN in VASP, lined up by the atoms' potentials in each slab's middle, and followed to the interface along any field there.", "check_against_measurements": {"summary": "The valence offsets were compared with published measurements on 103 pairs, whatever face was measured, and the conduction offsets on 40, many of them derived from measured gaps. They were 0.91 and 0.93 eV off (root mean square). Half of the valence offsets were within 0.38 eV, but 19 missed by over 1 eV, and the worst by 3.9 eV. Sorted afterwards, those with a face that is said to be made neutral by a partly filled plane, or with a warning of a field, did no better than predicting no change, and those with a gap of over 6 eV were about 1.2 eV off. The work and the dipole are unchecked. About a fifth of the library was added after this comparison: most of its magnets, ordered alloys and semimetals, every crystal of over 24 atoms, and those with Pr, Nd or a noble gas.", "properties": {"valence offset": {"bar": "missed, with a mean error in a change of 0.92 eV, against a bar of 0.35 and 1.76 for predicting no change", "least_change_taken_as_resolved": "0.95 eV"}, "conduction offset": {"bar": "missed, with a mean error in a change of 0.70 eV, against a bar of 0.35 and 1.42 for predicting no change", "least_change_taken_as_resolved": "0.95 eV"}}}, "warnings": ["Nothing tests whether the two crystals would react, or whether this interface could be grown. Other faces, endings or oxygen contents can give very different values."], "substrate": {"formula": "Te3SeO8", "space_group": "P-1", "lattice_lengths_A": [4.82, 6.884, 11.48], "face": "(001)", "cells_in_the_ending": 1, "outer_planes_before_relaxing": "SeO, O at 0.8 Å, TeO₂ at 1.5 Å, TeO₂ at 2.8 Å", "hse06_gap_eV": 3.92, "spin_orbit_coupling_included": true, "bare_ionisation_energy_eV": 6.86, "bare_electron_affinity_eV": 2.94}, "film": {"formula": "CaCd2Sb2", "space_group": "P-3m1", "lattice_lengths_A": [4.666, 4.666, 7.579], "face": "(0001)", "cells_in_the_ending": 1, "outer_planes_before_relaxing": "Cd, Sb at 1.0 Å, Ca at 2.8 Å", "hse06_gap_eV": 0.58, "spin_orbit_coupling_included": true, "bare_ionisation_energy_eV": 3.97, "bare_electron_affinity_eV": 3.39}, "fit": "5 cells of CaCd₂Sb₂(0001) on 3 of Te₃SeO₈(001), with [11-20] along [100], in 93.4 Å² and 219 atoms; the film is strained by +3.3% and −4.1% in the plane and +0.6% along its normal", "values": {"valence_offset_eV": 3.49, "conduction_offset_eV": 0.15, "work_of_separation_J_per_m2": 0.29, "shortest_distance_across_A": 2.47, "interface_dipole_eV": 0.6, "alignment": "staggered (type II), with the lower conduction edge in Te₃SeO₈ and the higher valence edge in CaCd₂Sb₂"}, "standard_errors": {}, "definitions": {"valence_offset_eV": "The film's valence edge less the substrate's.", "conduction_offset_eV": "The film's conduction edge less the substrate's.", "work_of_separation_J_per_m2": "The energy to part the interface into two relaxed slabs, with the film still strained.", "shortest_distance_across_A": "The shortest distance between an atom of the substrate and one of the film.", "interface_dipole_eV": "How far joining raises the film's levels against the substrate's, from where a common vacuum level puts them."}, "search": ["the learned potential PET-MAD, with D3's dispersion, relaxed 32 placings, and has a work of separation of 0.37 J/m² for this one", "Te₃SeO₈ ends, before relaxing and in one cell of its face, in SeO, O at 0.8 Å, TeO₂ at 1.5 Å, TeO₂ at 2.8 Å", "CaCd₂Sb₂ ends, before relaxing and in one cell of its face, in Cd, Sb at 1.0 Å, Ca at 2.8 Å"], "other_endings": [], "bonding": "shortest distance across 2.47 Å (Cd–O, the film's atom first); contacts within 1.17 times their covalent radii and 0.7 Å of both atoms' shortest: none", "structure": {"cell_A": [[4.82, 0.0, 0.0], [2.304, 19.385, 0.0], [0.0, 0.0, 57.6]], "symbols": "O Se O Te O O Te O O Te O O O O Te O O Te O O Te O Se O O Se O Te O O Te O O Te O O O O Te O O Te O O Te O Se O O Se O Te O O Te O O Te O O O O Te O O Te O O Te O Se O O Se O Te O O Te O O Te O O O O Te O O Te O O Te O Se O O Se O Te O O Te O O Te O O O O Te O O Te O O Te O Se O O Se O Te O O Te O O Te O O O O Te O O Te O O Te O Se O Cd Sb Ca Sb Cd Cd Sb Ca Sb Cd Cd Sb Ca Sb Cd Cd Sb Ca Sb Cd Cd Sb Ca Sb Cd Cd Sb Ca Sb Cd Cd Sb Ca Sb Cd Cd Sb Ca Sb Cd Cd Sb Ca Sb Cd Cd Sb Ca Sb Cd Cd Sb Ca Sb Cd Cd Sb Ca Sb Cd Cd Sb Ca Sb Cd Cd Sb Ca Sb Cd Cd Sb Ca Sb Cd", "substrate_atoms": 144, "positions_from_the_learned_potential_A": [[1.8, 0.98, 7.06], [3.03, 2.13, 7.33], [2.15, 3.5, 7.89], [3.14, 6.08, 8.42], [4.73, 5.04, 8.46], [3.8, 1.57, 8.74], [0.9, 3.76, 9.71], [1.28, 0.81, 9.86], [2.18, 5.16, 9.97], [2.82, 1.0, 11.06], [2.34, 2.85, 11.11], [4.86, 4.71, 11.28], [1.69, 0.48, 12.53], [4.24, 2.31, 12.66], [3.73, 4.14, 12.74], [4.36, 0.02, 13.82], [5.27, 4.36, 13.92], [0.82, 1.39, 14.09], [2.76, 3.56, 15.05], [1.82, 0.09, 15.3], [0.97, 5.53, 15.35], [4.39, 1.63, 15.93], [3.5, 3.0, 16.48], [4.75, 4.16, 16.73], [1.99, 5.75, 18.23], [0.87, 0.44, 18.48], [4.79, 1.82, 19.03], [0.95, 4.38, 19.61], [2.55, 3.36, 19.66], [3.98, 6.35, 19.91], [3.54, 2.06, 20.87], [1.47, 5.55, 21.04], [4.83, 3.43, 21.14], [3.01, 5.77, 22.23], [4.94, 1.14, 22.3], [2.67, 2.97, 22.43], [1.87, 5.24, 23.71], [2.28, 0.56, 23.6], [1.56, 2.32, 23.85], [4.59, 4.69, 25.07], [3.06, 2.63, 25.15], [0.98, 6.2, 25.22], [0.85, 1.06, 25.79], [2.06, 5.03, 26.53], [3.52, 3.88, 26.53], [4.57, 6.33, 27.11], [1.03, 1.08, 27.5], [1.74, 2.62, 27.79], [4.17, 7.45, 7.06], [5.41, 8.59, 7.33], [4.52, 9.96, 7.89], [5.51, 12.54, 8.42], [2.29, 11.5, 8.46], [1.36, 8.03, 8.74], [3.28, 10.22, 9.71], [3.66, 7.27, 9.86], [4.56, 11.63, 9.97], [5.2, 7.46, 11.06], [4.71, 9.31, 11.11], [2.42, 11.17, 11.28], [4.07, 6.94, 12.53], [1.79, 8.77, 12.66], [1.29, 10.6, 12.74], [1.91, 6.48, 13.82], [2.82, 10.82, 13.92], [3.19, 7.85, 14.09], [5.13, 10.02, 15.05], [4.19, 6.55, 15.3], [3.34, 11.99, 15.35], [1.95, 8.09, 15.93], [5.87, 9.47, 16.48], [2.3, 10.62, 16.73], [4.37, 12.21, 18.23], [3.24, 6.9, 18.48], [2.34, 8.28, 19.03], [3.32, 10.84, 19.61], [4.92, 9.82, 19.66], [1.53, 12.81, 19.91], [1.1, 8.52, 20.87], [3.84, 12.02, 21.04], [2.38, 9.89, 21.14], [5.38, 12.23, 22.23], [2.5, 7.6, 22.3], [5.04, 9.43, 22.43], [4.23, 11.66, 23.68], [4.36, 7.02, 23.84], [3.86, 8.89, 23.83], [2.06, 11.18, 24.92], [5.41, 9.07, 25.06], [3.35, 12.57, 25.23], [2.87, 8.21, 26.22], [4.31, 11.26, 26.47], [5.93, 10.26, 26.48], [1.97, 12.78, 26.99], [3.69, 7.72, 27.61], [4.93, 8.87, 27.79], [1.73, 13.91, 7.06], [2.96, 15.05, 7.33], [2.08, 16.42, 7.89], [3.07, 19.0, 8.42], [4.66, 17.97, 8.46], [3.73, 14.49, 8.74], [5.65, 16.68, 9.71], [6.03, 13.73, 9.86], [6.93, 18.09, 9.97], [2.75, 13.93, 11.06], [2.27, 15.78, 11.11], [4.79, 17.63, 11.28], [1.62, 13.4, 12.53], [4.17, 15.23, 12.66], [3.66, 17.07, 12.74], [4.29, 12.94, 13.82], [5.2, 17.28, 13.92], [5.57, 14.31, 14.09], [2.69, 16.48, 15.05], [1.75, 13.01, 15.3], [5.72, 18.45, 15.35], [4.32, 14.55, 15.93], [3.43, 15.93, 16.48], [4.68, 17.08, 16.73], [6.74, 18.67, 18.23], [5.61, 13.37, 18.48], [4.72, 14.74, 19.03], [5.7, 17.3, 19.61], [2.48, 16.28, 19.66], [3.91, 19.27, 19.91], [3.47, 14.98, 20.87], [6.22, 18.48, 21.04], [4.75, 16.35, 21.14], [2.93, 18.69, 22.23], [4.87, 14.06, 22.3], [2.6, 15.89, 22.43], [6.69, 18.18, 23.8], [1.94, 13.51, 23.85], [6.26, 15.35, 23.86], [4.43, 17.68, 25.06], [2.97, 15.55, 25.12], [5.74, 19.06, 25.27], [5.27, 14.84, 26.25], [6.75, 17.78, 26.54], [3.5, 16.7, 26.56], [4.65, 19.37, 27.67], [5.97, 14.14, 27.62], [2.51, 15.2, 27.9], [5.44, 8.41, 50.54], [3.03, 7.2, 49.98], [3.03, 9.76, 48.0], [5.44, 8.51, 46.22], [3.04, 7.28, 45.19], [5.44, 8.44, 43.24], [3.04, 7.2, 42.21], [3.03, 9.8, 40.4], [5.44, 8.51, 38.6], [3.04, 7.28, 37.57], [5.44, 8.44, 35.62], [3.05, 7.21, 34.63], [3.02, 9.88, 32.88], [5.45, 8.54, 31.19], [3.01, 7.28, 30.47], [3.05, 4.53, 50.54], [0.64, 3.32, 49.98], [5.46, 5.88, 48.0], [3.05, 4.64, 46.22], [0.65, 3.4, 45.19], [3.06, 4.56, 43.24], [0.65, 3.33, 42.21], [5.46, 5.92, 40.4], [3.05, 4.64, 38.6], [0.65, 3.4, 37.57], [3.06, 4.56, 35.62], [0.64, 3.32, 34.63], [0.72, 5.85, 32.78], [3.33, 4.58, 30.8], [0.97, 3.38, 29.96], [0.66, 0.65, 50.54], [5.38, 18.83, 49.98], [3.07, 2.0, 48.0], [0.66, 0.76, 46.22], [5.38, 18.91, 45.19], [0.67, 0.69, 43.24], [5.38, 18.84, 42.21], [3.07, 2.04, 40.4], [0.66, 0.76, 38.6], [5.38, 18.91, 37.57], [0.67, 0.69, 35.62], [5.38, 18.85, 34.63], [3.01, 2.06, 32.75], [0.55, 0.81, 31.03], [5.26, 19.06, 29.95], [5.4, 16.16, 50.54], [2.99, 14.95, 49.98], [2.99, 17.51, 48.0], [5.4, 16.27, 46.22], [2.99, 15.03, 45.19], [5.4, 16.19, 43.24], [3.0, 14.96, 42.21], [2.98, 17.55, 40.4], [5.4, 16.27, 38.6], [2.99, 15.03, 37.57], [5.4, 16.19, 35.62], [2.99, 14.97, 34.62], [2.96, 17.59, 32.78], [5.34, 16.43, 30.91], [2.95, 15.17, 30.23], [3.01, 12.28, 50.54], [5.42, 11.07, 49.98], [5.42, 13.64, 48.0], [3.01, 12.39, 46.22], [5.42, 11.15, 45.19], [3.01, 12.32, 43.24], [5.43, 11.08, 42.21], [5.41, 13.67, 40.4], [3.01, 12.39, 38.6], [5.42, 11.15, 37.57], [3.01, 12.32, 35.62], [5.42, 11.12, 34.63], [5.39, 13.8, 32.74], [2.98, 12.46, 30.9], [5.38, 11.17, 30.38]], "relaxed_positions_A": [[1.8, 0.98, 7.06], [3.03, 2.13, 7.33], [2.15, 3.5, 7.89], [3.14, 6.08, 8.42], [4.73, 5.04, 8.46], [3.8, 1.57, 8.74], [0.9, 3.76, 9.71], [1.28, 0.81, 9.86], [2.18, 5.16, 9.97], [2.82, 1.0, 11.06], [2.34, 2.85, 11.11], [4.86, 4.71, 11.28], [1.69, 0.48, 12.53], [4.24, 2.31, 12.66], [3.73, 4.14, 12.74], [4.36, 0.02, 13.82], [5.27, 4.36, 13.92], [0.82, 1.39, 14.09], [2.76, 3.56, 15.05], [1.82, 0.09, 15.3], [0.97, 5.53, 15.35], [4.39, 1.63, 15.93], [3.5, 3.0, 16.48], [4.75, 4.16, 16.73], [1.99, 5.75, 18.23], [0.87, 0.44, 18.48], [4.79, 1.82, 19.03], [0.95, 4.38, 19.61], [2.55, 3.36, 19.66], [3.98, 6.35, 19.91], [3.54, 2.06, 20.87], [1.47, 5.55, 21.04], [4.83, 3.43, 21.14], [3.01, 5.77, 22.23], [4.94, 1.14, 22.3], [2.67, 2.97, 22.43], [1.89, 5.24, 23.69], [2.24, 0.55, 23.55], [1.56, 2.3, 23.86], [4.59, 4.68, 25.08], [3.08, 2.62, 25.1], [0.98, 6.16, 25.24], [0.81, 1.15, 25.75], [2.07, 5.0, 26.51], [3.5, 3.81, 26.54], [4.58, 6.36, 27.08], [1.12, 1.1, 27.46], [1.89, 2.61, 27.72], [4.17, 7.45, 7.06], [5.41, 8.59, 7.33], [4.52, 9.96, 7.89], [5.51, 12.54, 8.42], [2.29, 11.5, 8.46], [1.36, 8.03, 8.74], [3.28, 10.22, 9.71], [3.66, 7.27, 9.86], [4.56, 11.63, 9.97], [5.2, 7.46, 11.06], [4.71, 9.31, 11.11], [2.42, 11.17, 11.28], [4.07, 6.94, 12.53], [1.79, 8.77, 12.66], [1.29, 10.6, 12.74], [1.91, 6.48, 13.82], [2.82, 10.82, 13.92], [3.19, 7.85, 14.09], [5.13, 10.02, 15.05], [4.19, 6.55, 15.3], [3.34, 11.99, 15.35], [1.95, 8.09, 15.93], [5.87, 9.47, 16.48], [2.3, 10.62, 16.73], [4.37, 12.21, 18.23], [3.24, 6.9, 18.48], [2.34, 8.28, 19.03], [3.32, 10.84, 19.61], [4.92, 9.82, 19.66], [1.53, 12.81, 19.91], [1.1, 8.52, 20.87], [3.84, 12.02, 21.04], [2.38, 9.89, 21.14], [5.38, 12.23, 22.23], [2.5, 7.6, 22.3], [5.04, 9.43, 22.43], [4.25, 11.68, 23.66], [4.4, 7.02, 23.8], [3.9, 8.87, 23.86], [2.08, 11.18, 24.92], [5.46, 9.07, 25.03], [3.36, 12.56, 25.23], [2.93, 8.26, 26.16], [4.31, 11.23, 26.42], [5.95, 10.26, 26.47], [1.95, 12.81, 26.92], [3.71, 7.75, 27.58], [4.96, 8.89, 27.75], [1.73, 13.91, 7.06], [2.96, 15.05, 7.33], [2.08, 16.42, 7.89], [3.07, 19.0, 8.42], [4.66, 17.97, 8.46], [3.73, 14.49, 8.74], [5.65, 16.68, 9.71], [6.03, 13.73, 9.86], [6.93, 18.09, 9.97], [2.75, 13.93, 11.06], [2.27, 15.78, 11.11], [4.79, 17.63, 11.28], [1.62, 13.4, 12.53], [4.17, 15.23, 12.66], [3.66, 17.07, 12.74], [4.29, 12.94, 13.82], [5.2, 17.28, 13.92], [5.57, 14.31, 14.09], [2.69, 16.48, 15.05], [1.75, 13.01, 15.3], [5.72, 18.45, 15.35], [4.32, 14.55, 15.93], [3.43, 15.93, 16.48], [4.68, 17.08, 16.73], [6.74, 18.67, 18.23], [5.61, 13.37, 18.48], [4.72, 14.74, 19.03], [5.7, 17.3, 19.61], [2.48, 16.28, 19.66], [3.91, 19.27, 19.91], [3.47, 14.98, 20.87], [6.22, 18.48, 21.04], [4.75, 16.35, 21.14], [2.93, 18.69, 22.23], [4.87, 14.06, 22.3], [2.6, 15.89, 22.43], [6.69, 18.16, 23.76], [1.97, 13.51, 23.81], [6.3, 15.35, 23.88], [4.45, 17.66, 25.05], [3.0, 15.55, 25.1], [5.76, 19.03, 25.27], [5.27, 14.88, 26.26], [6.78, 17.78, 26.49], [3.53, 16.69, 26.55], [4.71, 19.35, 27.51], [6.01, 14.17, 27.62], [2.56, 15.21, 27.85], [5.46, 8.41, 50.57], [3.05, 7.2, 50.01], [3.04, 9.76, 48.03], [5.45, 8.51, 46.25], [3.05, 7.28, 45.22], [5.46, 8.44, 43.27], [3.05, 7.2, 42.24], [3.04, 9.8, 40.44], [5.45, 8.51, 38.63], [3.05, 7.28, 37.6], [5.46, 8.44, 35.65], [3.05, 7.21, 34.63], [3.02, 9.9, 32.92], [5.44, 8.54, 31.18], [3.01, 7.29, 30.63], [3.07, 4.53, 50.57], [0.66, 3.32, 50.01], [5.47, 5.88, 48.03], [3.07, 4.64, 46.25], [0.66, 3.4, 45.22], [3.07, 4.56, 43.27], [0.66, 3.33, 42.24], [5.47, 5.92, 40.44], [3.07, 4.64, 38.63], [0.66, 3.4, 37.6], [3.07, 4.56, 35.65], [0.66, 3.32, 34.63], [0.66, 5.88, 32.86], [3.32, 4.59, 30.72], [0.94, 3.39, 30.05], [0.68, 0.65, 50.57], [5.39, 18.83, 50.01], [3.09, 2.0, 48.03], [0.68, 0.76, 46.25], [5.4, 18.91, 45.22], [0.68, 0.69, 43.27], [5.4, 18.83, 42.24], [3.08, 2.04, 40.44], [0.68, 0.76, 38.63], [5.4, 18.91, 37.6], [0.68, 0.69, 35.65], [5.4, 18.85, 34.64], [3.08, 2.07, 32.77], [0.62, 0.76, 30.92], [5.33, 19.01, 29.96], [5.41, 16.16, 50.57], [3.0, 14.95, 50.01], [3.0, 17.51, 48.03], [5.41, 16.27, 46.25], [3.01, 15.03, 45.22], [5.42, 16.19, 43.27], [3.01, 14.96, 42.24], [3.0, 17.55, 40.44], [5.41, 16.27, 38.63], [3.01, 15.03, 37.6], [5.42, 16.19, 35.65], [3.0, 14.97, 34.62], [3.0, 17.6, 32.83], [5.39, 16.38, 30.88], [3.0, 15.13, 30.28], [3.02, 12.28, 50.57], [5.44, 11.07, 50.01], [5.43, 13.64, 48.03], [3.02, 12.39, 46.25], [5.44, 11.15, 45.22], [3.03, 12.32, 43.27], [5.44, 11.08, 42.24], [5.43, 13.67, 40.44], [3.02, 12.39, 38.63], [5.44, 11.15, 37.6], [3.03, 12.32, 35.65], [5.43, 11.12, 34.65], [5.41, 13.76, 32.79], [2.98, 12.41, 30.79], [5.39, 11.14, 30.31]], "largest_force_eV_per_A": 0.057}, "run_times": ["structure search with the learned potential PET-MAD and D3 (219 atoms): 560 s on 16 vCPUs (AMD EPYC).", "r²SCAN+rVV10 potentials and edges of a bulk crystal in our DFT code, 2 runs (5 to 24 atoms): 4 to 10 s each on 16 vCPUs (AMD EPYC).", "HSE06 band edges of a bulk crystal in our DFT code, 2 runs (5 to 24 atoms): 7 to 25 s each on 16 vCPUs (AMD EPYC).", "r²SCAN+rVV10 relaxation of a slab in our DFT code, 3 runs (75 to 219 atoms): 141 to 1,688 s each on 16 vCPUs (AMD EPYC).", "r²SCAN+rVV10 single point of a slab in our DFT code (219 atoms): 355 s on 60 vCPUs (AMD EPYC).", "r²SCAN+rVV10 single point of a slab in our DFT code, 2 runs (75 to 144 atoms): 122 to 205 s each on 16 vCPUs (AMD EPYC, Intel Xeon)."]}